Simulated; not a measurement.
{"formula": "Y4MnOSe6", "space_group": "P6_3mc", "property": "a calculation that gave no result", "of": {"calculation": "the electrons' response", "settings": {"functional": "hse06"}}, "method": {"name": "the electrons' response in HSE06, for the crystal as relaxed in r²SCAN", "program": "dft"}, "notes": ["The remaining notes are on the crystal's structure and ground state.", "r²SCAN can choose the wrong magnetic order, or give one to a crystal that really has none."], "caution": "The crystal's structure or ground state is in some doubt; see the notes after the results.", "structure": {"cell": {"a": 9.405, "c": 6.833}, "sites": [["Y", "2b", "1/3", "2/3", 0], ["Y", "6c", 0.2026, 0.7974, 0.4498], ["Mn", "2a", 0, 0, 0.2888], ["O", "2b", "1/3", "2/3", 0.3309], ["Se", "6c", 0.1291, 0.8709, 0.0579], ["Se", "6c", 0.4664, 0.5336, 0.7351]], "relaxed_in": "r²SCAN", "starting_structure": "a guess, made by putting other elements into another crystal's structure, and relaxing or resizing it with learned potentials"}, "ground_state": {"method": "r²SCAN", "program": "dft", "energy_above_hull_meV_per_atom": 62, "magnetic_order": "antiferromagnetic"}, "notes_on_the_results": {"notes": ["It was stopped before it finished.", "The remaining notes are on the crystal's structure and ground state.", "Without a U, the gap in r²SCAN of a compound with moments on an open d shell can be several times too narrow."]}, "run_times": {"this_calculation": ["HSE06 single point (48 atoms, 6 k-points, spin-polarised): 1.9 min on 16 vCPUs (AMD EPYC).", "HSE06 DFPT permittivity and Born charges with their ground state, unfinished (48 atoms, 6 k-points, spin-polarised): 10 h on 32 vCPUs (Intel Xeon).", "Together these used 321 vCPU-hours."]}}